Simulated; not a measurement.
{"formula": "TiMoIr6", "space_group": "P-6m2", "property": "orbital make-up of the electronic states", "method": {"name": "r²SCAN, with Löwdin's projections of the states", "program": "our DFT code", "known_error": "In our tests on 61 crystals, our DFT code and VASP agreed within 0.05 eV on a centre and 1 point on a share nine times in ten, but another choice of orbitals often changes a share by 10 to 60% of itself, and typically moves a centre by 0.1 eV, or by 0.3 for an early metal's d and 0.7 for a metal's p."}, "notes": ["Our DFT code projects the states on free atoms' orbitals, made orthogonal by Löwdin's method, and our own script averages over energy, so counts and shares are approximate.", "A shell's centre is the mean energy of the middle 80% of its filled states, over all its element's atoms, and its marks are the means around their 10% and 90% points. Its count includes its share of the bonds, so a formally empty shell has one too.", "Energies are from the Fermi level, and states are counted down to −12 eV, or −17 for Ti 3d and Mo 4d. A shell may have gaps between its marks, so its centre is a mean and needn't be a level. Weight in a distant band can pull a mark far out, and the centre too.", "Densities of states are of both spins, and are converged to about 5%, except beside narrow peaks and in dips. Those at the Fermi level are averaged over about 0.1 eV, so beside a steep edge they take in its tail.", "The rest of the states lies in shells that aren't named, such as most elements' outer s, or in no orbital, as between the atoms. Most metals' empty p shells aren't projected on, so their neighbours' counts and shares take in part of that weight.", "These states are calculated without spin–orbit coupling, which would split Ir 5d."], "structure": {"cell": {"a": 5.486, "c": 4.397}, "sites": [["Ti", "1a", 0, 0, 0], ["Mo", "1d", "1/3", "2/3", 0.5], ["Ir", "3j", 0.5, 0.5, 0], ["Ir", "3k", 0.831, 0.169, 0.5]], "relaxed_in": "r²SCAN", "starting_structure": "a guess, made by putting other elements into another crystal's structure, and relaxing or resizing it with learned potentials"}, "values": {"filled_shells": {"Ti 3d": {"electrons_per_atom": 2.9, "centre_eV": -2.6, "lower_mark_eV": -6.0, "upper_mark_eV": -0.6}, "Mo 4d": {"electrons_per_atom": 5.2, "centre_eV": -3.56, "lower_mark_eV": -6.7, "upper_mark_eV": -0.9}, "Ir 5d": {"electrons_per_atom": 7.8, "centre_eV": -3.71, "lower_mark_eV": -6.4, "upper_mark_eV": -1.1}}, "states_at_the_fermi_level_per_eV_per_atom": 0.44, "mean_states_per_eV_per_atom_in_ranges_from_the_fermi_level": {"−1.5 to 0 eV": 0.85, "−0.3 to 0 eV": 0.41, "0 to 0.3 eV": 0.41, "0 to 1.5 eV": 0.7}, "shares_at_the_fermi_level_percent": {"Ir 5d": 70, "Mo 4d": 14, "Ti 3d": 5, "the rest": 11}, "states_at_the_fermi_level_per_eV_per_atom_of_its_element": {"Ti 3d": 0.17, "Mo 4d": 0.49, "Ir 5d": 0.41}}, "ground_state": {"method": "r²SCAN", "program": "our DFT code", "energy_above_hull_meV_per_atom": 0, "magnetic_order": "none"}, "notes_on_the_results": {"notes": ["Within 1.5 eV of the Fermi level the density of states, per eV and atom and averaged over about 0.1 eV, is highest (1.30) at −0.75 eV. Within 1.5 eV of the Fermi level it is lowest (0.39) at −0.25 eV."]}, "run_times": {"this_property": ["Our DFT code, r²SCAN single point with density of states (8 atoms, 8×8×8 k-mesh, 2,940-point k-mesh for the density of states): 65 s on 4 vCPUs (AMD EPYC)."]}}